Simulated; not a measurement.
{"material": "Imma Zn₂SnO₄(010) [spinel (110)] on Pn-3m Cu₂O(110)", "family": "junctions of semiconductors and insulators", "design": {"substrate": "Cu2O", "film": "Zn2SnO4", "fit": 1}, "method": "One abrupt interface between two stoichiometric slabs in vacuum, at 0 K, with the film strained to the substrate. Indices are on the axes of each space group's standard setting. Each crystal was relaxed beforehand in r²SCAN+rVV10 in VASP. The learned potential PET-MAD ranked its faces and endings, and with D3 chose the arrangement, and but for magnetic metals and some other magnets set the film's thinning and inner displacements and each slab's far face, which DFT holds as they are. r²SCAN+rVV10 in our DFT code (PAW, 480 eV, dipole correction) relaxed up to 6 Å on each side of the interface, and the same atoms of each slab alone, for up to three pairs of endings. The values are those of the pair with the highest work of separation less the cost of its two cuts, which is the potential's less what the bare slabs gain in DFT. Band edges are those of the unstrained bulk crystals in HSE06, plus any spin–orbit shift from r²SCAN in VASP, lined up by the atoms' potentials in each slab's middle, and followed to the interface along any field there.", "check_against_measurements": {"summary": "The valence offsets were compared with published measurements on 103 pairs, whatever face was measured, and the conduction offsets on 40, many of them derived from measured gaps. They were 0.91 and 0.93 eV off (root mean square). Half of the valence offsets were within 0.38 eV, but 19 missed by over 1 eV, and the worst by 3.9 eV. Sorted afterwards, those with a face that is said to be made neutral by a partly filled plane, or with a warning of a field, did no better than predicting no change, and those with a gap of over 6 eV were about 1.2 eV off. The work and the dipole are unchecked. About a fifth of the library was added after this comparison: most of its magnets, ordered alloys and semimetals, every crystal of over 24 atoms, and those with Pr, Nd or a noble gas.", "properties": {"valence offset": {"bar": "missed, with a mean error in a change of 0.92 eV, against a bar of 0.35 and 1.76 for predicting no change", "least_change_taken_as_resolved": "0.95 eV"}, "conduction offset": {"bar": "missed, with a mean error in a change of 0.70 eV, against a bar of 0.35 and 1.42 for predicting no change", "least_change_taken_as_resolved": "0.95 eV"}}}, "known_limit": "Our DFT code often warns that a k-mesh, which is shifted off Γ, lacks the crystal's symmetry. For 107 bulk crystals with that warning, the HSE06 gaps were within 0.1 eV of VASP's. Its effect on the slabs is untested.", "warnings": ["Zn₂SnO₄ is a small ordered cell, which stands for a crystal whose mixed atoms are usually disordered. Its gap and band edges may differ from a random one's by a few tenths of an eV.", "Nothing tests how far the two crystals would react in time, or whether this interface could be grown. Other faces, endings or oxygen contents can give very different values."], "caution": "Some of these results are doubtful; see the notes after them.", "substrate": {"formula": "Cu2O", "space_group": "Pn-3m", "lattice_lengths_A": [4.24, 4.24, 4.24], "face": "(110)", "cells_in_the_ending": 1, "outer_planes_before_relaxing": "Cu, Cu₂O₂ at 1.5 Å, Cu₂ at 3.0 Å (the cut goes through a plane of Cu₂, and leaves it partly filled, with Cu)", "on_the_relaxed_bare_face": "each element's outermost atom lies at a depth of 0.0 Å for Cu and 0.2 Å for O", "hse06_gap_eV": 1.95, "r2scan_rvv10_gap_without_spin_orbit_coupling_eV": 0.79, "spin_orbit_coupling_included": true, "bare_ionisation_energy_eV": 5.39, "bare_electron_affinity_eV": 3.44}, "film": {"formula": "Zn2SnO4", "space_group": "Imma", "lattice_lengths_A": [5.984, 6.236, 8.66], "face": "(010)", "cells_in_the_ending": 1, "outer_planes_before_relaxing": "Sn₂O₄, Zn₄O₄ at 1.7 Å", "on_the_relaxed_bare_face": "each element's outermost atom lies at a depth of 0.0 Å for O, 0.2 Å for Sn and 1.5 Å for Zn", "note": "The lattice lengths are the unstrained crystal's, and the bare levels the strained film's.", "hse06_gap_eV": 2.82, "r2scan_rvv10_gap_without_spin_orbit_coupling_eV": 1.53, "spin_orbit_coupling_included": true, "bare_ionisation_energy_eV": 7.06, "bare_electron_affinity_eV": 4.25}, "fit": "1 cell of Zn₂SnO₄(010) on 2 of Cu₂O(110), with [100] along [1-10], in 50.8 Å² and 208 atoms; the film is strained by +0.2% and −2.1% in the plane and +1.0% along its normal", "values": {"valence_offset_eV": -1.55, "conduction_offset_eV": -0.68, "work_of_separation_J_per_m2": 1.43, "shortest_distance_across_A": 1.88, "interface_dipole_eV": 0.13, "alignment": "staggered (type II), with the lower conduction edge in Zn₂SnO₄ and the higher valence edge in Cu₂O"}, "standard_errors": {}, "definitions": {"valence_offset_eV": "The film's valence edge less the substrate's.", "conduction_offset_eV": "The film's conduction edge less the substrate's.", "work_of_separation_J_per_m2": "The energy to part the interface into two relaxed slabs, with the film still strained.", "shortest_distance_across_A": "The shortest distance between an atom of the substrate and one of the film.", "interface_dipole_eV": "How far joining raises the film's levels against the substrate's, from where a common vacuum level puts them."}, "search": ["the learned potential PET-MAD, with D3's dispersion, relaxed 32 placings of 2 pairs of endings, and has a work of separation of 1.43 J/m² for this one", "Cu₂O ends, before relaxing and in one cell of its face, in Cu, Cu₂O₂ at 1.5 Å, Cu₂ at 3.0 Å (the cut goes through a plane of Cu₂, and leaves it partly filled, with Cu)", "Zn₂SnO₄ ends, before relaxing and in one cell of its face, in Sn₂O₄, Zn₄O₄ at 1.7 Å", "Zn₂SnO₄'s indices are on its ordered cell's axes, and its (010) is the (110) face of its parent spinel"], "other_endings": ["in the same DFT with Zn₂SnO₄ ending in Zn₄O₄, Sn₂O₄ at 1.6 Å, which ranks 0.30 J/m² behind: valence offset −1.25 eV, conduction offset −0.39 eV, dipole +0.47 eV and work of separation 1.13 J/m², with a bare ionisation energy of 7.11 eV for Zn₂SnO₄ and O–Cu nearest across (its joined cell's furthest atom, of Cu, moved 1.32 Å; less sure, for a rearranged joined cell and a rearranged bare slab)"], "bonding": "shortest distance across 1.88 Å (O–Cu, the film's atom first); contacts within 1.17 times their covalent radii and 0.7 Å of both atoms' shortest: O–Cu 7.9 per nm² at 1.88–2.06 Å, Sn–O 2.0 per nm² at 2.15 Å, Sn–Cu 5.9 per nm² at 2.60–2.83 Å", "structure": {"cell_A": [[0.0, 5.996, 0.0], [-8.48, 0.0, 0.0], [0.0, 0.0, 60.48]], "symbols": "Cu Cu Cu O O Cu Cu Cu Cu O O Cu Cu Cu Cu O O Cu Cu Cu Cu O O Cu Cu Cu Cu O O Cu Cu Cu Cu O O Cu Cu Cu Cu O O Cu Cu Cu Cu O O Cu Cu Cu Cu O O Cu Cu Cu Cu O O Cu Cu Cu Cu O O Cu Cu Cu Cu O O Cu Cu Cu Cu O O Cu Cu Cu Cu O O Cu Cu Cu Cu O O Cu Cu Cu Cu O O Cu Zn Zn Zn Zn O O O O O O Sn Sn O O Zn Zn Zn Zn O O O O O O Sn Sn O O Zn Zn Zn Zn O O O O O O Sn Sn O O Zn Zn Zn Zn O O O O O O Sn Sn O O Zn Zn Zn Zn O O O O O O Sn Sn O O Zn Zn Zn Zn O O O O O O Sn Sn O O Zn Zn Zn Zn O O O O O O Sn Sn O O Zn Zn Zn Zn O O O O O O Sn Sn O O", "substrate_atoms": 96, "positions_from_the_learned_potential_A": [[-2.42, 3.0, 6.53], [-0.88, 4.6, 7.35], [-0.88, 1.41, 7.35], [-4.19, 3.0, 7.19], [-1.99, 0.0, 7.22], [-3.1, 0.0, 8.66], [-3.32, 3.0, 8.85], [-1.0, 1.52, 10.21], [-1.0, 4.49, 10.2], [-4.19, 0.01, 10.16], [-2.09, 3.0, 10.23], [-3.18, 3.0, 11.69], [-3.18, 0.0, 11.69], [-1.06, 4.5, 13.18], [-1.06, 1.5, 13.18], [-4.24, 3.0, 13.18], [-2.12, 0.0, 13.18], [-3.18, 0.0, 14.68], [-3.18, 3.0, 14.68], [-1.06, 1.5, 16.18], [-1.06, 4.5, 16.18], [-4.24, 0.0, 16.18], [-2.12, 3.0, 16.18], [-3.18, 3.0, 17.68], [-3.18, 0.0, 17.68], [-1.06, 4.5, 19.18], [-1.06, 1.5, 19.18], [-4.24, 3.0, 19.18], [-2.12, 0.0, 19.18], [-3.18, 0.0, 20.68], [-3.18, 3.0, 20.68], [-1.06, 1.5, 22.18], [-1.06, 4.5, 22.18], [-4.24, 0.0, 22.18], [-2.12, 3.0, 22.18], [-3.18, 3.0, 23.68], [-3.18, 0.0, 23.68], [-1.18, 4.5, 25.11], [-1.18, 1.45, 25.09], [-4.3, 3.0, 25.13], [-2.27, 5.97, 25.28], [-3.25, 5.84, 26.85], [-3.02, 2.85, 26.46], [-1.67, 1.32, 28.83], [-0.93, 4.32, 27.82], [-4.37, 5.87, 28.34], [-1.54, 2.61, 27.48], [-3.59, 2.94, 28.88], [-6.66, 3.0, 6.53], [-5.12, 4.6, 7.35], [-5.12, 1.41, 7.35], [-8.43, 3.0, 7.19], [-6.23, 0.0, 7.22], [-7.34, 0.0, 8.66], [-7.56, 3.0, 8.85], [-5.24, 1.52, 10.21], [-5.24, 4.49, 10.2], [-8.43, 0.01, 10.16], [-6.33, 3.0, 10.23], [-7.42, 3.0, 11.69], [-7.42, 0.0, 11.69], [-5.3, 4.5, 13.18], [-5.3, 1.5, 13.18], [0.0, 3.0, 13.18], [-6.36, 0.0, 13.18], [-7.42, 0.0, 14.68], [-7.42, 3.0, 14.68], [-5.3, 1.5, 16.18], [-5.3, 4.5, 16.18], [0.0, 0.0, 16.18], [-6.36, 3.0, 16.18], [-7.42, 3.0, 17.68], [-7.42, 0.0, 17.68], [-5.3, 4.5, 19.18], [-5.3, 1.5, 19.18], [0.0, 3.0, 19.18], [-6.36, 0.0, 19.18], [-7.42, 0.0, 20.68], [-7.42, 3.0, 20.68], [-5.3, 1.5, 22.18], [-5.3, 4.5, 22.18], [0.0, 0.0, 22.18], [-6.36, 3.0, 22.18], [-7.42, 3.0, 23.68], [-7.42, 0.0, 23.68], [-5.4, 4.48, 25.17], [-5.4, 1.52, 25.13], [-0.16, 2.98, 25.01], [-6.44, 0.0, 25.22], [-7.63, 0.06, 26.64], [-7.42, 2.92, 26.38], [-5.29, 1.45, 27.92], [-5.36, 4.35, 27.94], [-0.22, 0.01, 28.12], [-6.38, 2.88, 27.82], [-7.48, 5.11, 29.27], [-2.53, 4.91, 53.73], [-2.53, 1.91, 53.73], [-5.39, 3.41, 53.52], [-8.15, 0.41, 53.52], [-0.62, 4.85, 53.95], [-4.44, 4.97, 53.95], [-0.62, 1.97, 53.94], [-4.44, 1.85, 53.95], [-2.63, 0.41, 52.4], [-2.43, 3.41, 52.4], [-4.68, 0.41, 52.52], [-0.38, 3.41, 52.52], [-6.69, 0.41, 52.32], [-6.84, 3.41, 52.31], [-6.77, 1.91, 50.81], [-6.77, 4.91, 50.81], [-1.54, 0.41, 50.79], [-3.52, 3.41, 50.79], [-4.69, 1.79, 50.87], [-0.37, 2.03, 50.86], [-4.69, 5.03, 50.86], [-0.37, 4.79, 50.87], [-6.86, 3.41, 49.38], [-6.68, 0.41, 49.38], [-0.41, 3.41, 49.29], [-4.65, 0.42, 49.29], [-2.43, 3.42, 49.18], [-2.62, 0.41, 49.18], [-2.53, 4.91, 47.72], [-2.53, 1.91, 47.72], [-5.84, 3.42, 47.72], [-7.69, 0.41, 47.72], [-0.41, 4.8, 47.72], [-4.65, 5.02, 47.72], [-0.41, 2.03, 47.72], [-4.65, 1.8, 47.72], [-2.62, 0.41, 46.26], [-2.43, 3.42, 46.26], [-4.65, 0.41, 46.14], [-0.41, 3.41, 46.14], [-6.67, 0.42, 46.03], [-6.86, 3.41, 46.03], [-6.77, 1.92, 44.57], [-6.77, 4.91, 44.57], [-1.6, 0.42, 44.57], [-3.45, 3.41, 44.57], [-4.65, 1.8, 44.57], [-0.41, 2.02, 44.57], [-4.65, 5.02, 44.57], [-0.41, 4.8, 44.57], [-6.86, 3.41, 43.11], [-6.67, 0.42, 43.11], [-0.41, 3.41, 43.0], [-4.65, 0.42, 42.99], [-2.43, 3.42, 42.88], [-2.62, 0.41, 42.88], [-2.53, 4.91, 41.42], [-2.53, 1.91, 41.42], [-5.84, 3.42, 41.42], [-7.69, 0.41, 41.42], [-0.41, 4.8, 41.42], [-4.65, 5.02, 41.42], [-0.41, 2.03, 41.42], [-4.65, 1.8, 41.42], [-2.62, 0.41, 39.96], [-2.43, 3.42, 39.96], [-4.65, 0.41, 39.85], [-0.41, 3.41, 39.85], [-6.67, 0.42, 39.73], [-6.86, 3.41, 39.73], [-6.77, 1.92, 38.27], [-6.77, 4.91, 38.27], [-1.6, 0.42, 38.27], [-3.45, 3.41, 38.27], [-4.65, 1.8, 38.27], [-0.41, 2.02, 38.27], [-4.65, 5.02, 38.27], [-0.41, 4.8, 38.27], [-6.86, 3.41, 36.81], [-6.67, 0.42, 36.81], [-0.41, 3.41, 36.7], [-4.65, 0.42, 36.7], [-2.43, 3.42, 36.58], [-2.62, 0.41, 36.58], [-2.53, 4.91, 35.14], [-2.52, 1.91, 35.16], [-5.86, 3.43, 35.13], [-7.67, 0.41, 35.12], [-0.37, 4.8, 35.11], [-4.67, 5.04, 35.11], [-0.39, 2.01, 35.13], [-4.67, 1.83, 35.12], [-2.67, 0.43, 33.71], [-2.39, 3.39, 33.73], [-4.7, 0.45, 33.57], [-0.36, 3.39, 33.56], [-6.71, 0.44, 33.38], [-6.82, 3.39, 33.39], [-6.74, 1.95, 31.77], [-6.77, 4.94, 32.0], [-1.55, 0.43, 32.13], [-3.52, 3.4, 32.19], [-4.63, 1.8, 31.96], [-0.4, 2.03, 31.94], [-4.61, 5.03, 32.0], [-0.49, 4.8, 32.03], [-7.09, 3.59, 30.52], [-6.38, 0.43, 30.41], [-0.69, 3.45, 30.42], [-4.37, 0.35, 30.43], [-2.71, 3.54, 30.44], [-2.4, 0.47, 30.36]], "relaxed_positions_A": [[-2.42, 3.0, 6.53], [-0.88, 4.6, 7.35], [-0.88, 1.41, 7.35], [-4.19, 3.0, 7.19], [-1.99, 0.0, 7.22], [-3.1, 0.0, 8.66], [-3.32, 3.0, 8.85], [-1.0, 1.52, 10.21], [-1.0, 4.49, 10.2], [-4.19, 0.01, 10.16], [-2.09, 3.0, 10.23], [-3.18, 3.0, 11.69], [-3.18, 0.0, 11.69], [-1.06, 4.5, 13.18], [-1.06, 1.5, 13.18], [-4.24, 3.0, 13.18], [-2.12, 0.0, 13.18], [-3.18, 0.0, 14.68], [-3.18, 3.0, 14.68], [-1.06, 1.5, 16.18], [-1.06, 4.5, 16.18], [-4.24, 0.0, 16.18], [-2.12, 3.0, 16.18], [-3.18, 3.0, 17.68], [-3.18, 0.0, 17.68], [-1.06, 4.5, 19.18], [-1.06, 1.5, 19.18], [-4.24, 3.0, 19.18], [-2.12, 0.0, 19.18], [-3.18, 0.0, 20.68], [-3.18, 3.0, 20.68], [-1.06, 1.5, 22.18], [-1.06, 4.5, 22.18], [-4.24, 0.0, 22.18], [-2.12, 3.0, 22.18], [-3.18, 3.0, 23.68], [-3.18, 0.0, 23.68], [-1.18, 4.52, 25.11], [-1.18, 1.45, 25.13], [-4.28, 2.99, 25.15], [-2.29, 5.98, 25.29], [-3.32, 5.84, 26.83], [-3.04, 2.83, 26.53], [-1.73, 1.28, 28.84], [-0.91, 4.24, 27.85], [-4.42, 5.78, 28.34], [-1.53, 2.56, 27.51], [-3.65, 2.88, 28.95], [-6.66, 3.0, 6.53], [-5.12, 4.6, 7.35], [-5.12, 1.41, 7.35], [-8.43, 3.0, 7.19], [-6.23, 0.0, 7.22], [-7.34, 0.0, 8.66], [-7.56, 3.0, 8.85], [-5.24, 1.52, 10.21], [-5.24, 4.49, 10.2], [-8.43, 0.01, 10.16], [-6.33, 3.0, 10.23], [-7.42, 3.0, 11.69], [-7.42, 0.0, 11.69], [-5.3, 4.5, 13.18], [-5.3, 1.5, 13.18], [0.0, 3.0, 13.18], [-6.36, 0.0, 13.18], [-7.42, 0.0, 14.68], [-7.42, 3.0, 14.68], [-5.3, 1.5, 16.18], [-5.3, 4.5, 16.18], [0.0, 0.0, 16.18], [-6.36, 3.0, 16.18], [-7.42, 3.0, 17.68], [-7.42, 0.0, 17.68], [-5.3, 4.5, 19.18], [-5.3, 1.5, 19.18], [0.0, 3.0, 19.18], [-6.36, 0.0, 19.18], [-7.42, 0.0, 20.68], [-7.42, 3.0, 20.68], [-5.3, 1.5, 22.18], [-5.3, 4.5, 22.18], [0.0, 0.0, 22.18], [-6.36, 3.0, 22.18], [-7.42, 3.0, 23.68], [-7.42, 0.0, 23.68], [-5.37, 4.47, 25.15], [-5.36, 1.49, 25.13], [-0.17, 2.99, 25.0], [-6.42, -0.01, 25.22], [-7.64, 0.03, 26.62], [-7.44, 2.9, 26.39], [-5.34, 1.38, 27.92], [-5.41, 4.26, 27.98], [-0.26, -0.03, 28.08], [-6.44, 2.8, 27.87], [-7.5, 5.17, 29.27], [-2.51, 4.94, 53.73], [-2.51, 1.94, 53.73], [-5.37, 3.44, 53.52], [-8.13, 0.44, 53.52], [-0.6, 4.88, 53.95], [-4.42, 5.0, 53.95], [-0.6, 2.0, 53.94], [-4.42, 1.88, 53.95], [-2.61, 0.44, 52.4], [-2.41, 3.44, 52.4], [-4.66, 0.44, 52.52], [-0.36, 3.44, 52.52], [-6.67, 0.44, 52.32], [-6.82, 3.44, 52.31], [-6.75, 1.94, 50.81], [-6.75, 4.94, 50.81], [-1.52, 0.44, 50.79], [-3.5, 3.44, 50.79], [-4.67, 1.82, 50.87], [-0.35, 2.06, 50.86], [-4.67, 5.06, 50.86], [-0.35, 4.82, 50.87], [-6.84, 3.44, 49.38], [-6.66, 0.44, 49.38], [-0.39, 3.44, 49.29], [-4.63, 0.44, 49.29], [-2.41, 3.44, 49.18], [-2.6, 0.44, 49.18], [-2.51, 4.94, 47.72], [-2.51, 1.94, 47.72], [-5.82, 3.45, 47.72], [-7.67, 0.44, 47.72], [-0.39, 4.83, 47.72], [-4.63, 5.05, 47.72], [-0.39, 2.05, 47.72], [-4.63, 1.83, 47.72], [-2.6, 0.44, 46.26], [-2.41, 3.44, 46.26], [-4.63, 0.44, 46.14], [-0.39, 3.44, 46.14], [-6.65, 0.44, 46.03], [-6.84, 3.44, 46.03], [-6.75, 1.94, 44.57], [-6.75, 4.94, 44.57], [-1.58, 0.45, 44.57], [-3.43, 3.43, 44.57], [-4.63, 1.83, 44.57], [-0.39, 2.05, 44.57], [-4.63, 5.05, 44.57], [-0.39, 4.83, 44.57], [-6.84, 3.44, 43.11], [-6.65, 0.44, 43.11], [-0.39, 3.44, 43.0], [-4.63, 0.44, 42.99], [-2.41, 3.44, 42.88], [-2.6, 0.44, 42.88], [-2.51, 4.94, 41.42], [-2.51, 1.94, 41.42], [-5.82, 3.45, 41.42], [-7.67, 0.44, 41.42], [-0.39, 4.83, 41.42], [-4.63, 5.05, 41.42], [-0.39, 2.05, 41.42], [-4.63, 1.83, 41.42], [-2.6, 0.44, 39.96], [-2.41, 3.44, 39.96], [-4.63, 0.44, 39.85], [-0.39, 3.44, 39.85], [-6.65, 0.44, 39.73], [-6.84, 3.44, 39.73], [-6.75, 1.94, 38.27], [-6.75, 4.94, 38.27], [-1.58, 0.45, 38.27], [-3.43, 3.43, 38.27], [-4.63, 1.83, 38.27], [-0.39, 2.05, 38.27], [-4.63, 5.05, 38.27], [-0.39, 4.83, 38.27], [-6.84, 3.44, 36.81], [-6.65, 0.44, 36.81], [-0.39, 3.44, 36.7], [-4.63, 0.44, 36.7], [-2.41, 3.44, 36.58], [-2.6, 0.44, 36.58], [-2.51, 4.95, 35.13], [-2.51, 1.94, 35.15], [-5.83, 3.45, 35.12], [-7.67, 0.44, 35.12], [-0.37, 4.82, 35.13], [-4.65, 5.07, 35.11], [-0.37, 2.05, 35.13], [-4.65, 1.84, 35.14], [-2.64, 0.46, 33.71], [-2.38, 3.43, 33.74], [-4.67, 0.48, 33.56], [-0.34, 3.43, 33.56], [-6.69, 0.46, 33.39], [-6.8, 3.43, 33.41], [-6.73, 1.98, 31.76], [-6.73, 4.97, 31.99], [-1.53, 0.48, 32.12], [-3.51, 3.46, 32.17], [-4.61, 1.84, 31.98], [-0.4, 2.08, 31.94], [-4.58, 5.09, 31.99], [-0.47, 4.83, 32.04], [-7.06, 3.61, 30.54], [-6.38, 0.44, 30.44], [-0.66, 3.52, 30.42], [-4.36, 0.43, 30.4], [-2.67, 3.5, 30.43], [-2.38, 0.39, 30.36]], "largest_force_eV_per_A": 0.077}, "notes_on_the_results": {"warnings": ["Cu₂O's bare levels, and so the dipole, are those of its partly filled plane, and may be far from a real surface's. So may the line-up, where the crystals hardly bond.", "The joined cell has rearranged, moving an atom of Cu in Cu₂O by 3.2 Å, and another search could end elsewhere.", "The crystals have begun to react or mix, and the values include that. These atoms have lost at least half of their shortest bonds to their own crystal, and are bonded to the other: 1 Cu of Cu₂O (from O to O).", "Alone, the slab of Cu₂O has rearranged, moving an atom of Cu by 1.9 Å. Its bare levels are that slab's, and the work is measured against it."]}, "run_times": ["structure search with the learned potential PET-MAD and D3 (208 atoms): 566 s on 16 vCPUs (Intel Xeon).", "r²SCAN+rVV10 potentials and edges of a bulk crystal in our DFT code, 2 runs (6 to 14 atoms): 6 to 10 s each on 16 vCPUs (AMD EPYC).", "HSE06 band edges of a bulk crystal in our DFT code, 2 runs (6 to 14 atoms): 9 to 15 s each on 16 vCPUs (AMD EPYC).", "r²SCAN+rVV10 relaxation of a slab in our DFT code, 5 runs (96 to 208 atoms): 142 to 1,696 s each on 16 vCPUs (AMD EPYC).", "r²SCAN+rVV10 single point of a slab in our DFT code, 2 runs (208 atoms): 291 to 313 s each on 60 vCPUs (AMD EPYC, Intel Xeon).", "r²SCAN+rVV10 single point of a slab in our DFT code, 3 runs (96 to 112 atoms): 112 to 146 s each on 16 vCPUs (AMD EPYC)."]}